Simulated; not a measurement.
{"property": "how strain changes a point defect's energies", "host": "α-Al2O3", "formula": "Al2O3", "defect": "Ga on a site of Al", "symbol": "Ga_Al", "method": "Plane-wave PAW DFT, in a supercell of 190 sites with one k-point away from Γ, Gaussian smearing of 0.01 eV and no symmetry, at 0 K and without vibrations, dispersion or spin–orbit coupling. Each charge starts from its own lowest site, structure and spin, which a search of many sites, rebonded shapes and random moves had found in r²SCAN and HSE06, without strain and with an older build. HSE06 relaxed the atoms to 0.005 eV/Å without strain, and to 0.01 at each strain of the series. DD-r²SCAN, r²SCAN and HSEsol each moved the atoms again, without strain. Each method has its own lattice and elastic constants, and its cutoff's middle is 510 eV in HSE06, 570 eV in DD-r²SCAN, 570 eV in r²SCAN and 570 eV in HSEsol. DD-r²SCAN is a dielectric-dependent global hybrid on r²SCAN, whose 32.2% of exact exchange is the inverse of r²SCAN's optical permittivity. G₀W₀ gives only the slope of the host's gap, on r²SCAN's orbitals and lattice and among 4×4×4 k-points. Each relaxed cell was searched for lower electronic states, with an open shell's net spin held. A strained one starts from the unstrained structure and magnetic order, so another form may come lower under strain. Dipoles come from the stress less the perfect supercell's, averaged over the defect's own symmetry. Charged formation energies have Kumagai and Oba's correction, with r²SCAN's static permittivity and its slope in the strain. Their dipoles take the band edge's own slope, in place of the program's estimated offset.", "known_error": "Against measurements, and as a share of their mean size, HSE06 missed the volumes of 12 dopants in Si, Ge, GaAs and diamond by 20% on average, the pressure shifts of 16 levels in Si, Ge, GaAs and InP by 19%, and the traceless dipoles of 6 defects in Si and diamond by 26%, with every clear sign right. Most of those levels' shifts are largely the band's own. No other host was checked, and so no oxide or nitride.", "definitions": "Strain and stress are positive in tension. The conventional cell's a lies along x and its b in the plane of x and y, and tensors are listed as xx, yy, zz, yz, xz and xy. The elastic dipole is minus the formation energy's slope in the strain, with the atoms' chemical potentials fixed. The relaxation volume is that energy's slope in the pressure, where 1 Å³ is 6.24 meV/GPa. It's the crystal's change of volume at a fixed number of sites. An atom's listed neighbours are only its nearest, and may leave out bonds that are over about a tenth longer. A charged defect's values depend on where its electrons go, and have the Fermi level tied to the valence band's top unless they name the conduction band. Where a strain splits either edge, dipoles and slopes take its mean, while the series takes the highest valence state and the lowest conduction one. Under biaxial strain the crystal is a film on the named plane with a free face, and under uniaxial stress a bar along the named direction with free sides, both by linear elasticity. Planes or directions that are alike in HSE06 are listed apart where another method tells them apart. They may be alike only by chance. Otherwise that method's state has less symmetry, or a slight distortion was averaged away in HSE06, and then which of them is singled out is arbitrary. Slopes are for the printed orientation under each equivalent plane or direction. The series takes at each sign the one that lowers the energy most, as if the defect could turn. Each charge is oriented and turned by itself, so the difference of two charges' printed slopes needn't be a level's. The values hold only for the printed form and its copies under the host's symmetry. Any form on an unlike site or along an unlike bond wasn't strained, though it can lie close in energy and have slopes of the other sign.", "notes": ["By the search it can also take the charge -2, at which it wasn't strained.", "All the methods share a supercell and k-point that needn't have the host's symmetry. Where an unpaired electron has nearly equal orbitals to choose from, that can pick one or turn the dipole.", "r²SCAN has no value for the charge +1, since a carrier spread over the supercell."], "host_crystal": {"space_group": "R-3c", "a_b_c_Å": {"HSE06": [4.753, 4.753, 12.98], "DD-r²SCAN": [4.719, 4.719, 12.89], "r²SCAN": [4.759, 4.759, 12.996], "HSEsol": [4.73, 4.73, 12.906]}, "volume_per_atom_Å3": {"HSE06": 8.46, "DD-r²SCAN": 8.29, "r²SCAN": 8.5, "HSEsol": 8.34}, "bulk_modulus_GPa": {"HSE06": 258, "DD-r²SCAN": 277, "r²SCAN": 255, "HSEsol": 266}, "elastic_constants_in_HSE06_GPa": {"C11": 500, "C12": 166, "C13": 121, "C14": 21, "C24": -21, "C33": 503, "C44": 150, "C56": 21, "C66": 167}, "band_gap_eV": {"HSE06": 8.17, "DD-r²SCAN": 10.51, "r²SCAN": 7.15, "HSEsol": 8.29}, "gap_under_pressure_meV_per_GPa": {"HSE06": 51.3, "DD-r²SCAN": 50.2, "r²SCAN": 49.6, "HSEsol": 49.6, "G₀W₀": 56.8}, "dipole_to_add_per_unit_charge_for_the_conduction_band_in_HSE06_eV": [17.6, 17.6, 5.3, 0.0, 0.0, 0.0]}, "states": [{"charge": 1, "net_spin_μB": 1, "structure_in_HSE06": {"point_group_within_0.04_Å": "1", "in_words": "One Ga has 5 O at 1.83 to 2.04 Å, and lies 0.15 Å from a site of Al, which in the perfect crystal has 6 neighbours at a mean 1.91 Å. The largest moments, in μB, are 0.55 on O and 0.28 on O.", "nearest_atoms_Å": ["Ga 0.00 0.00 0.00", "O -0.75 -1.50 -0.75", "O 1.73 0.21 -0.69", "O -0.88 1.51 -0.69", "O 0.76 -1.16 1.47", "O -1.39 0.13 1.48", "O 0.90 1.49 1.64", "O 1.51 2.79 3.55"]}, "Bader_charges_and_volumes_in_HSE06": "Ga +2.02 e and 6.9 Å³; the perfect host's Al +2.59 e and 3.1 Å³; the perfect host's O -1.72 e and 12.0 Å³", "elastic_dipole_eV": {"HSE06": [5.1, 5.8, 10.7, -0.5, -1.3, 0.3], "DD-r²SCAN": [4.5, 7.1, 11.8, 1.6, -1.7, 1.1], "HSEsol": [4.9, 5.4, 10.5, -0.8, -1.2, 0.1]}, "relaxation_volume_Å3": {"HSE06": 4.5, "DD-r²SCAN": 4.6, "HSEsol": 4.3}, "relaxation_volume_with_the_Fermi_level_at_the_conduction_band_Å3": {"HSE06": 12.7, "DD-r²SCAN": 12.6, "HSEsol": 12.2}, "slopes_of_the_formation_energy": {"meV_per_%_of_biaxial_strain": {"(0 0 1)": {"HSE06": -56, "DD-r²SCAN": -59, "HSEsol": -50}}, "meV_per_%_of_strain_under_uniaxial_stress": {"[1 0 0]": {"HSE06": -16, "DD-r²SCAN": -1, "HSEsol": -16}, "[0 1 0]": {"HSE06": -17, "DD-r²SCAN": -15, "HSEsol": -15}, "[1 1 0]": {"HSE06": -26, "DD-r²SCAN": -46, "HSEsol": -21}}}}, {"charge": 0, "net_spin_μB": 0, "structure_in_HSE06": {"point_group_within_0.1_Å": "3", "in_words": "One Ga has 3 O at 1.89 Å and 3 O at 2.05 Å, and lies on a site of Al, which in the perfect crystal has 6 neighbours at a mean 1.91 Å.", "nearest_atoms_Å": ["Ga 0.00 0.00 0.00", "O 1.71 0.11 -0.80", "O -0.76 -1.54 -0.80", "O -0.95 1.43 -0.80", "O 0.75 1.28 1.41", "O 0.73 -1.29 1.41", "O -1.48 0.01 1.41"]}, "Bader_charges_and_volumes_in_HSE06": "Ga +2.04 e and 6.6 Å³", "elastic_dipole_eV": {"HSE06": [5.0, 5.0, 4.1, 0.0, 0.0, 0.0], "DD-r²SCAN": [5.1, 5.1, 4.1, 0.0, 0.0, 0.0], "r²SCAN": [4.9, 4.9, 4.0, 0.0, 0.0, 0.0], "HSEsol": [4.8, 4.8, 3.9, 0.0, 0.0, 0.0]}, "relaxation_volume_Å3": {"HSE06": 2.9, "DD-r²SCAN": 2.7, "r²SCAN": 2.9, "HSEsol": 2.7}, "slopes_of_the_formation_energy": {"meV_per_%_of_biaxial_strain": {"(0 0 1)": {"HSE06": -81, "DD-r²SCAN": -81, "r²SCAN": -80, "HSEsol": -77}}, "meV_per_%_of_strain_under_uniaxial_stress": {"[1 0 0], [0 1 0], [1 1 0]": {"HSE06": -28, "DD-r²SCAN": -29, "r²SCAN": -28, "HSEsol": -27}}}}], "levels": [{"transition": "(+1/0)", "above_the_valence_band_eV": {"HSE06": 0.16, "DD-r²SCAN": 1.09, "HSEsol": 0.11}, "growth_of_its_distance_from_the_valence_band_meV_per_GPa": {"HSE06": -10, "DD-r²SCAN": -12, "HSEsol": -10}, "growth_of_its_distance_from_the_conduction_band_meV_per_GPa": {"HSE06": 61, "DD-r²SCAN": 62, "HSEsol": 59}}], "agreement_of_the_methods": "Each of the defect's volumes and slopes has 3 to 4 methods. Of the 11 that aren't close to zero, they agree on every sign, and their range is a median 7% of the largest size. They agree on the order of the charges' volumes.", "series_in_HSE06": {"hydrostatic_pressure": {"volume_change_%": [-1.5, 0.0, 1.5], "pressure_GPa": [3.99, 0.0, -3.74], "band_gap_eV": [8.369, 8.17, 7.973], "charge_+1": {"change_in_formation_energy_meV": [110, 0, -108], "the_same_at_the_conduction_band_meV": [309, 0, -305], "mean_distance_from_Ga_to_its_5_nearest_O_Å": [1.919, 1.928, 1.936]}, "charge_0": {"change_in_formation_energy_meV": [72, 0, -69], "mean_distance_from_Ga_to_its_6_nearest_O_Å": [1.96, 1.969, 1.978]}, "(+1/0)_above_the_valence_band_eV": [0.127, 0.165, 0.203]}, "biaxial_strain_on_(0 0 1)": {"strain_%": [-2.0, -1.0, 0.0, 1.0, 2.0], "stress_GPa": [-13.01, -6.29, 0.0, 5.88, 11.37], "volume_change_per_unit_strain": 1.52, "band_gap_eV": [8.594, 8.408, 8.17, 7.843, 7.519], "rise_of_the_valence_top_beyond_its_mean_slope_meV": [222, 88, 0, -2, -6], "charge_+1": {"change_in_formation_energy_meV": [326, 142, 0, -59, -124], "the_same_at_the_conduction_band_meV": [750, 380, 0, -386, -775], "mean_distance_from_Ga_to_its_5_nearest_O_Å": [1.909, 1.918, 1.928, 1.937, 1.947]}, "charge_0": {"change_in_formation_energy_meV": [167, 82, 0, -80, -156], "mean_distance_from_Ga_to_its_6_nearest_O_Å": [1.949, 1.959, 1.969, 1.979, 1.99]}, "(+1/0)_above_the_valence_band_eV": [0.006, 0.105, 0.165, 0.144, 0.132]}, "uniaxial_stress_along_[1 0 0]_unless_another_is_named": {"strain_%": [-1.0, 0.0, 1.0], "stress_GPa": [-4.3, 0.0, 4.23], "volume_change_per_unit_strain": 0.53, "band_gap_eV": [8.242, 8.17, 8.053], "rise_of_the_valence_top_beyond_its_mean_slope_meV": [40, 0, 0], "charge_+1": {"direction": ["[1 0 0]", null, "[1 1 0]"], "change_in_formation_energy_meV": [56, 0, -28], "the_same_at_the_conduction_band_meV": [128, 0, -145], "mean_distance_from_Ga_to_its_5_nearest_O_Å": [1.923, 1.928, 1.93]}, "charge_0": {"change_in_formation_energy_meV": [28, 0, -28], "mean_distance_from_Ga_to_its_6_nearest_O_Å": [1.966, 1.969, 1.973]}, "(+1/0)_above_the_valence_band_eV": [0.138, 0.165, 0.165]}}, "run_times": ["HSE06 relaxation and search for lower states of the perfect supercell, in the DFT code (190 atoms): 35 s on one H200.", "HSE06 relaxation and search for lower states, in the DFT code, 2 runs (190 atoms): 22 to 35 s each on one H200.", "HSE06 relaxations and searches for lower states under strain of the perfect supercell, in the DFT code (190 atoms): 43 s on one H100.", "HSE06 relaxations and searches for lower states under strain of the perfect supercell, in the DFT code, 3 runs (190 atoms): 38 to 74 s each on one H200.", "HSE06 relaxations and searches for lower states under strain, in the DFT code, 2 runs (190 atoms): 129 to 212 s each on one H200.", "DD-r²SCAN relaxation and search for lower states of the perfect supercell, in the DFT code (190 atoms): 36 s on one H200.", "DD-r²SCAN relaxation and search for lower states, in the DFT code, 2 runs (190 atoms): 30 to 52 s each on one H200.", "r²SCAN relaxation and search for lower states of the perfect supercell, in the DFT code (190 atoms): 118 s on 8 vCPUs (AMD EPYC).", "r²SCAN relaxation and search for lower states, in the DFT code, 2 runs (190 atoms): 116 to 361 s each on 8 vCPUs (AMD EPYC).", "HSEsol relaxation and search for lower states of the perfect supercell, in the DFT code (190 atoms): 35 s on one H200.", "HSEsol relaxation and search for lower states, in the DFT code, 2 runs (190 atoms): 39 to 48 s each on one H200."]}